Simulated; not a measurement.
{"formula": "Au3PoO6", "space_group": "C2/m", "property": "band gap", "method": {"name": "HSE06, without phonons or spin–orbit coupling", "program": "dft", "known_error": "We have no test on such magnets, and in our tests on 44 magnetic insulators of 3d metals HSE06 missed the measured gap by 0.7 eV on average."}, "notes": ["Whether the gap is direct is judged in the zone of the magnetic cell, which is twice as large as the crystal's primitive cell and folds its bands.", "Spin–orbit coupling, which is left out, may narrow or close this gap.", "In our tests on 27 insulators with polonium, it took 0.7 eV off the gap in the median, and up to 1.5.", "HSE06 with spin–orbit coupling isn't set up here for magnets.", "The remaining notes are on the crystal's structure and ground state.", "Nearly all the compounds of Po from which the hull is built are copies of like elements' compounds, so a missing competing phase is likelier than usual.", "The ground state's two gaps alone don't show whether spin–orbit coupling has inverted the bands.", "r²SCAN can choose the wrong magnetic order, or give one to a crystal that really has none."], "caution": "The crystal's structure or ground state is in some doubt; see the notes after the results.", "values": {"band_gap_eV": 1.02, "gap_type": "indirect", "least_direct_gap_eV": 1.12, "band_gap_with_spin_orbit_eV": null, "sizes_of_the_largest_moments_within_atomic_spheres_μB": {"Au": 0.39}}, "structure": {"cell": {"a": 9.598, "b": 6.894, "c": 4.495, "beta": 89.95}, "sites": [["Au", "2a", 0, 0, 0], ["Au", "4f", 0.25, 0.25, 0.5], ["Po", "2b", 0, 0.5, 0], ["O", "4i", 0.3386, 0, 0.3703], ["O", "8j", 0.1036, 0.2364, 0.1848]], "relaxed_in": "r²SCAN", "starting_structure": "a guess, made by putting other elements into another crystal's structure, with its cell estimated from like compounds, by learned potentials and a fit to DFT's volumes"}, "ground_state": {"method": "r²SCAN", "program": "dft", "energy_above_hull_meV_per_atom": 52, "band_gap_eV": 0.21, "band_gap_with_spin_orbit_eV": 0.06, "magnetic_order": "antiferromagnetic"}, "notes_on_the_results": {"notes": ["The remaining notes are on the crystal's structure and ground state.", "The crystal's relaxation moved far from the starting structure."]}, "run_times": {"this_property": ["HSE06 single point with band energies, 3 runs (20 atoms, 24 k-points, spin-polarised): from 81 s (bands at 15 k-points) to 2.0 min (bands at 14 k-points) on 16 vCPUs, summing to 4.7 min."]}}